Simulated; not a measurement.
{"property": "segregation of a dopant, solute or vacancy to a planar fault", "host": "ZnSe", "host_structure": "zinc-blende", "fault": "intrinsic stacking fault on (1 1 1)", "guest": "Cu on a site of Zn, at a charge of −1", "series": ["Guests on sites of Zn at the intrinsic stacking fault on (1 1 1) in zinc-blende ZnSe"], "definition": "A segregation energy is that of the cell with the guest at a site, less that with it at the reference, 12.7 Å from the fault's middle. A negative one means that the fault binds the guest. The cell has a uniform background of opposite charge, and no free carriers. The record is for this charge alone, which needn't be the stable one. The fault is polar: in r²SCAN an electron's potential energy steps by +0.013 eV across it, as the height rises towards the cation face. So a negative guest lies 0.013 eV higher anywhere above the fault, until free carriers screen the step. Its energies are shifted to count from the crystal on the other side, with the repeated cell's own field taken out. Every method takes r²SCAN's step, so they agree more than they otherwise would.", "method": "r²SCAN, with plane waves and PAW, in a fixed periodic cell of 192 sites, in which the faults lie 26 Å apart and the guest 13.9 Å from its images. The learned potential PET-MAD, which knows no charge, relaxed 20 starts, with the guest or its neighbours pushed off each site. r²SCAN relaxed every atom, from each ideal site, shaken and without symmetry. The plane waves faded out smoothly about a cutoff of 450 eV, with Gaussian smearing of 0.01 eV, and energies are taken to zero width. The k-mesh was 2×2×1, shifted off Γ. The DFT code's search for lower electronic states ran on each final structure, and included magnetic ones. HSE06 and PBEsol repeated the main sites as single points on r²SCAN's structures, at 360 and 360 eV. The structures were scaled by 0.994 for PBEsol, which brings the pure host to that functional's own volume. There is no spin–orbit coupling, and no vibration or temperature. Neighbours are listed out to 2.99 Å, or to 1.22 times the nearest one's distance if that is more.", "known_errors": "No segregation energy has been checked against a measurement. Wider or longer cells moved ten guests' energies by 0.003 eV (3%) on average, and at most by 0.019. A search with about three times the starts, and harder shakes, changed one of 32 cases drawn at random by over 0.01 eV: an interstitial H, by 0.08. None of those guests had a lone pair.", "segregation_energy_on_the_site_nearest_the_fault's_middle_eV": {"r2SCAN": 0.03, "HSE06": 0.024, "PBEsol": 0.03}, "agreement": "The methods agree on the sign. They span 0.006, or 21% of their mean size.", "lowest_site_near_the_fault": {"height_ang": -2.87, "segregation_energy_eV": {"r2SCAN": 0.009, "HSE06": 0.005, "PBEsol": 0.012}}, "sites": [{"height_ang": 0.41, "segregation_energy_eV": {"r2SCAN": 0.03, "HSE06": 0.024, "PBEsol": 0.03}, "r2SCAN": {"without_the_guest": {"stacking": "hexagonal", "neighbours_ang": "4 Se at 2.457", "bader_charge_e": 0.84}, "neighbours_ang": "1 Se at 2.409, 3 Se at 2.416", "move_off_the_site_ang": 0.02, "bader_charge_e": 0.42, "gap_on_a_mesh_that_misses_the_band_edges_eV": 1.74}}, {"height_ang": -2.87, "segregation_energy_eV": {"r2SCAN": 0.009, "HSE06": 0.005, "PBEsol": 0.012}, "r2SCAN": {"without_the_guest": {"stacking": "hexagonal", "neighbours_ang": "4 Se at 2.456", "bader_charge_e": 0.84}, "neighbours_ang": "3 Se at 2.411, 1 Se at 2.418", "move_off_the_site_ang": 0.0, "bader_charge_e": 0.41, "gap_on_a_mesh_that_misses_the_band_edges_eV": 1.77}}, {"height_ang": 3.69, "segregation_energy_eV": {"r2SCAN": 0.028}, "r2SCAN": {"without_the_guest": {"stacking": "cubic", "neighbours_ang": "4 Se at 2.454", "bader_charge_e": 0.84}, "neighbours_ang": "1 Se at 2.401, 3 Se at 2.414", "move_off_the_site_ang": 0.02, "bader_charge_e": 0.41, "gap_on_a_mesh_that_misses_the_band_edges_eV": 1.75}}, {"height_ang": 10.23, "segregation_energy_eV": {"r2SCAN": 0.012}, "r2SCAN": {"without_the_guest": {"stacking": "cubic", "neighbours_ang": "4 Se at 2.454", "bader_charge_e": 0.84}, "neighbours_ang": "4 Se at 2.410", "move_off_the_site_ang": 0.0, "bader_charge_e": 0.41, "gap_on_a_mesh_that_misses_the_band_edges_eV": 1.79}}, {"height_ang": -12.69, "role": "the reference", "stands_at_eV": 0.0, "r2SCAN": {"without_the_guest": {"stacking": "cubic", "neighbours_ang": "4 Se at 2.454", "bader_charge_e": 0.84}, "neighbours_ang": "4 Se at 2.409", "move_off_the_site_ang": 0.0, "bader_charge_e": 0.41, "gap_on_a_mesh_that_misses_the_band_edges_eV": 1.81}}], "clean_fault_r2SCAN": {"energy_mJ_per_m2": 18.9, "expansion_along_the_normal_ang": 0.024, "volume_for_each_site_ang3": 22.77}, "perfect_crystal_r2SCAN": {"space_group": "F-43m (216)", "unstrained_cell_to_which_the_indices_refer": {"a_ang": 5.667, "b_ang": 5.667, "c_ang": 5.667, "alpha": 90.0, "beta": 90.0, "gamma": 90.0}, "bulk_modulus_at_fixed_shape_and_sites_GPa": 65, "unstrained_gap_eV": 1.88}, "structures_r2SCAN": {"about": "The atoms are those nearest the guest, in Å from it, with z along the fault's normal.", "cell_ang": [[12.021, -6.94, 0.0], [0.0, 13.88, 0.0], [0.0, 0.0, 26.197]], "at_a_height_of_0.41_ang": ["Cu 0.000 0.000 0.000", "Se 0.001 -0.001 2.409", "Se -1.964 -1.136 -0.829", "Se 0.001 2.269 -0.829", "Se 1.966 -1.135 -0.829", "Zn 0.001 2.265 3.246", "Zn -1.962 -1.134 3.246", "Zn 1.964 -1.134 3.246", "Zn -1.957 3.450 -0.042", "Zn -3.967 -0.031 -0.042", "Zn 1.960 3.450 -0.042", "Zn 3.968 -0.031 -0.042", "Zn -2.008 -3.423 -0.042", "Zn 2.010 -3.422 -0.042", "Zn -2.002 -1.158 -3.248", "Zn 0.001 2.312 -3.248", "Zn 2.004 -1.157 -3.248", "Se 0.001 -0.001 -4.112"], "at_the_reference": ["Cu 0.000 0.000 0.000", "Se 1.967 1.136 -0.802", "Se 0.000 -2.272 -0.802", "Se -1.967 1.136 -0.802", "Se 0.000 0.000 2.411", "Zn -1.961 -1.132 3.251", "Zn 1.961 -1.132 3.251", "Zn 0.000 2.265 3.251", "Zn 2.008 1.160 -3.216", "Zn 0.000 -2.319 -3.216", "Zn -2.009 1.160 -3.216", "Zn 1.959 -3.452 -0.023", "Zn 2.010 3.423 -0.024", "Zn 3.970 0.030 -0.024", "Zn -1.959 -3.452 -0.024", "Zn -3.970 0.030 -0.024", "Zn -2.011 3.423 -0.024"]}, "run_times": ["r²SCAN relaxation of the perfect crystal, in the DFT code (2 atoms): 9 s on 8 vCPUs (AMD EPYC).", "r²SCAN relaxation of a fault, with single points of it and of the perfect crystal, in the DFT code, 2 runs (16 to 28 atoms): 96 to 167 s each on 16 vCPUs (AMD EPYC).", "a search of a guest's sites and forms on the learned potential PET-MAD (192 atoms): 106 s on 16 vCPUs (AMD EPYC).", "r²SCAN runs of the wide cell without a guest, in the DFT code, 2 runs (192 atoms): 41 to 373 s each on 16 vCPUs (AMD EPYC).", "r²SCAN relaxation and single point of a guest at one site, in the DFT code, 5 runs (192 atoms): 1,077 to 2,844 s each on 16 vCPUs (AMD EPYC, Intel Xeon).", "HSE06 single points on r²SCAN's structures, in the DFT code (192 atoms): 99 s on one H100.", "PBEsol search for the perfect crystal's volume, in the DFT code (2 atoms): 4 s on 8 vCPUs (AMD EPYC).", "PBEsol single points on r²SCAN's structures, in the DFT code, 3 runs (192 atoms): 398 to 576 s each on 16 vCPUs (AMD EPYC 9755, Intel Xeon 6975P-C, Intel Xeon Platinum 8488C)."]}